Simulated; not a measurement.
{"series": "Diffusion of Cl in place of Al, with one Al vacancy, along grain boundaries of RhAl (CsCl type)", "what_changes": "the boundary", "about": "These values are gathered from the members' own records, and the series may have further members that aren't given here. A pair of members is compared in the methods that have both. The methods disagree on it if two put it in opposite orders, each by more than any stated margin, and it's otherwise too close to tell if one is within that margin. Signs are counted likewise. A percentage is null where the mean size is within the margin. Agreement between methods doesn't show that they're right.", "quantities": [{"quantity": "migration barrier in the easiest direction, in eV", "methods_and_checks": ["r²SCAN forms and saddles in the DFT code, from a learned potential's search, with the other methods as single points on those structures, scaled to their own lattices. They're at 0 K, with one defect in a small periodic cell. Each migration barrier counts from the lowest state in its own cell, so a boundary that binds the mover can have a higher one than the crystal and still carry more. A migration barrier leaves out the cost of forming the defect. Antisites weren't sought beside a guest, while one of the host's own defects stands for any small group that was found with that atom less or more. Too few measurements could be compared to pass or fail our migration barriers in conducting compounds. The mean error of r²SCAN was 1.56 eV for 3 loosely measured activation energies of guests in films of TiN (205% of their size, with all of ours too high). Such measurements disagree widely, and a film may have open gaps between its grains."], "members": [{"member": "Σ3 (112)[1-10] symmetric tilt boundary", "r²SCAN": 2.87, "PBEsol": 2.76, "RPBE": 2.53}, {"member": "Σ5 (310)[001] symmetric tilt boundary", "r²SCAN": 1.74, "PBEsol": 1.73, "RPBE": 1.43}, {"member": "Σ3 (111)[1-10] symmetric tilt boundary", "r²SCAN": 1.84, "PBEsol": 1.82, "RPBE": 1.67}], "agreement": {"margin": 0.05, "all methods": {"on_each_member's_sign": {"agree": 3, "disagree": 0}, "on_each_pair's_order": {"agree": 3, "disagree": 0}}, "PBEsol against r²SCAN": {"on_each_member's_sign": {"agree": 3, "disagree": 0}, "on_each_pair's_order": {"agree": 3, "disagree": 0}, "mean_difference": -0.0467, "mean_absolute_difference_as_percent_of_the_mean_size": 2.2, "mean_absolute_difference_in_changes_between_members_as_percent_of_their_mean_size": 8.8}, "RPBE against r²SCAN": {"on_each_member's_sign": {"agree": 3, "disagree": 0}, "on_each_pair's_order": {"agree": 3, "disagree": 0}, "mean_difference": -0.273, "mean_absolute_difference_as_percent_of_the_mean_size": 12.7, "mean_absolute_difference_in_changes_between_members_as_percent_of_their_mean_size": 15.0}}}, {"quantity": "segregation energy of the lowest state, in eV (negative where it's bound)", "methods_and_checks": ["r²SCAN forms and saddles in the DFT code, from a learned potential's search, with the other methods as single points on those structures, scaled to their own lattices. They're at 0 K, with one defect in a small periodic cell. Each migration barrier counts from the lowest state in its own cell, so a boundary that binds the mover can have a higher one than the crystal and still carry more. A migration barrier leaves out the cost of forming the defect. Antisites weren't sought beside a guest, while one of the host's own defects stands for any small group that was found with that atom less or more. Too few measurements could be compared to pass or fail our migration barriers in conducting compounds. The mean error of r²SCAN was 1.56 eV for 3 loosely measured activation energies of guests in films of TiN (205% of their size, with all of ours too high). Such measurements disagree widely, and a film may have open gaps between its grains. The perfect crystal's energy, from which a segregation energy counts, is corrected to a cell of 432 sites, by r²SCAN's change there, in every method. "], "members": [{"member": "Σ3 (112)[1-10] symmetric tilt boundary", "r²SCAN": -1.28, "PBEsol": -1.13, "RPBE": -1.06}, {"member": "Σ5 (310)[001] symmetric tilt boundary", "r²SCAN": -2.62, "PBEsol": -2.48, "RPBE": -2.21}, {"member": "Σ3 (111)[1-10] symmetric tilt boundary", "r²SCAN": -1.87, "PBEsol": -1.75, "RPBE": -1.63}], "agreement": {"margin": 0.05, "all methods": {"on_each_member's_sign": {"agree": 3, "disagree": 0}, "on_each_pair's_order": {"agree": 3, "disagree": 0}}, "PBEsol against r²SCAN": {"on_each_member's_sign": {"agree": 3, "disagree": 0}, "on_each_pair's_order": {"agree": 3, "disagree": 0}, "mean_difference": 0.137, "mean_absolute_difference_as_percent_of_the_mean_size": 7.1, "mean_absolute_difference_in_changes_between_members_as_percent_of_their_mean_size": 2.2}, "RPBE against r²SCAN": {"on_each_member's_sign": {"agree": 3, "disagree": 0}, "on_each_pair's_order": {"agree": 3, "disagree": 0}, "mean_difference": 0.29, "mean_absolute_difference_as_percent_of_the_mean_size": 15.1, "mean_absolute_difference_in_changes_between_members_as_percent_of_their_mean_size": 14.2}}}, {"quantity": "migration barrier in the easiest direction less the perfect crystal's, in eV", "methods_and_checks": ["r²SCAN forms and saddles in the DFT code, from a learned potential's search, with the other methods as single points on those structures, scaled to their own lattices. They're at 0 K, with one defect in a small periodic cell. Each migration barrier counts from the lowest state in its own cell, so a boundary that binds the mover can have a higher one than the crystal and still carry more. A migration barrier leaves out the cost of forming the defect. Antisites weren't sought beside a guest, while one of the host's own defects stands for any small group that was found with that atom less or more. Too few measurements could be compared to pass or fail our migration barriers in conducting compounds. The mean error of r²SCAN was 1.56 eV for 3 loosely measured activation energies of guests in films of TiN (205% of their size, with all of ours too high). Such measurements disagree widely, and a film may have open gaps between its grains."], "members": [{"member": "Σ3 (112)[1-10] symmetric tilt boundary", "r²SCAN": 0.58, "PBEsol": 0.61, "RPBE": 0.53}, {"member": "Σ5 (310)[001] symmetric tilt boundary", "r²SCAN": -0.55, "PBEsol": -0.42, "RPBE": -0.57}, {"member": "Σ3 (111)[1-10] symmetric tilt boundary", "r²SCAN": -0.45, "PBEsol": -0.33, "RPBE": -0.32}], "agreement": {"margin": 0.05, "all methods": {"on_each_member's_sign": {"agree": 3, "disagree": 0}, "on_each_pair's_order": {"agree": 3, "disagree": 0}}, "PBEsol against r²SCAN": {"on_each_member's_sign": {"agree": 3, "disagree": 0}, "on_each_pair's_order": {"agree": 3, "disagree": 0}, "mean_difference": 0.0933, "mean_absolute_difference_as_percent_of_the_mean_size": 17.7, "mean_absolute_difference_in_changes_between_members_as_percent_of_their_mean_size": 8.8}, "RPBE against r²SCAN": {"on_each_member's_sign": {"agree": 3, "disagree": 0}, "on_each_pair's_order": {"agree": 3, "disagree": 0}, "mean_difference": 0.02, "mean_absolute_difference_as_percent_of_the_mean_size": 12.7, "mean_absolute_difference_in_changes_between_members_as_percent_of_their_mean_size": 15.9}}}, {"quantity": "activation energy of that mover's dilute flux in the easiest direction less the perfect crystal's, in eV (with the segregation energy counted)", "methods_and_checks": ["r²SCAN forms and saddles in the DFT code, from a learned potential's search, with the other methods as single points on those structures, scaled to their own lattices. They're at 0 K, with one defect in a small periodic cell. Each migration barrier counts from the lowest state in its own cell, so a boundary that binds the mover can have a higher one than the crystal and still carry more. A migration barrier leaves out the cost of forming the defect. Antisites weren't sought beside a guest, while one of the host's own defects stands for any small group that was found with that atom less or more. Too few measurements could be compared to pass or fail our migration barriers in conducting compounds. The mean error of r²SCAN was 1.56 eV for 3 loosely measured activation energies of guests in films of TiN (205% of their size, with all of ours too high). Such measurements disagree widely, and a film may have open gaps between its grains. The perfect crystal's energy, from which a segregation energy counts, is corrected to a cell of 432 sites, by r²SCAN's change there, in every method. "], "members": [{"member": "Σ3 (112)[1-10] symmetric tilt boundary", "r²SCAN": -0.7, "PBEsol": -0.53, "RPBE": -0.52}, {"member": "Σ5 (310)[001] symmetric tilt boundary", "r²SCAN": -3.16, "PBEsol": -2.9, "RPBE": -2.78}, {"member": "Σ3 (111)[1-10] symmetric tilt boundary", "r²SCAN": -2.31, "PBEsol": -2.08, "RPBE": -1.95}], "agreement": {"margin": 0.05, "all methods": {"on_each_member's_sign": {"agree": 3, "disagree": 0}, "on_each_pair's_order": {"agree": 3, "disagree": 0}}, "PBEsol against r²SCAN": {"on_each_member's_sign": {"agree": 3, "disagree": 0}, "on_each_pair's_order": {"agree": 3, "disagree": 0}, "mean_difference": 0.22, "mean_absolute_difference_as_percent_of_the_mean_size": 10.7, "mean_absolute_difference_in_changes_between_members_as_percent_of_their_mean_size": 3.7}, "RPBE against r²SCAN": {"on_each_member's_sign": {"agree": 3, "disagree": 0}, "on_each_pair's_order": {"agree": 3, "disagree": 0}, "mean_difference": 0.307, "mean_absolute_difference_as_percent_of_the_mean_size": 14.9, "mean_absolute_difference_in_changes_between_members_as_percent_of_their_mean_size": 8.1}}}]}